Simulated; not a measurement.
{"property": "nucleation of a metal on a surface: a small cluster, flat against heaped", "metal": "Co", "atoms": 4, "substrate": "α-cristobalite SiO₂(101) with 4.9 NH₂ per nm²", "series": ["Co clusters on α-cristobalite SiO₂(101) with 4.9 NH₂ per nm², by the number of atoms", "Clusters of 4 atoms on α-cristobalite SiO₂(101) with 4.9 NH₂ per nm², by the metal", "Clusters of 4 Co atoms, by the substrate"], "slab": "The slab was cut from the bulk crystal, with two sheets of tetrahedra. Its lowest layers are held at the bulk's places, and their cut bonds are capped with H. Its top was annealed with the learned potential PET-MAD-S 1.6, and r²SCAN+rVV10 then chose among several forms. Its cell has 120 atoms. Its top sheet keeps the crystal's tilts. So a structure in which the slab's atoms have moved far can count some of that gain as binding.", "method": "Plane-wave PAW DFT, with a dipole correction, a 2×2 k-mesh and 0.03 eV of Gaussian smearing, from which the energies are extrapolated to none. r²SCAN+rVV10 (cutoff 570 eV) chose the structures. PBEsol (510 eV) and rev-vdW-DF2 (510 eV) relaxed those again wherever they give a value, with no wider search. All are on r²SCAN+rVV10's lattice. HSE06+D3(BJ) (510 eV) gives single points on r²SCAN+rVV10's structures. In the DFT code each final energy had a search for lower electronic states with collinear spins, which doesn't try every magnetic order. There is no spin–orbit, zero-point or thermal term, and no vibrations were calculated. The free atom is in each method's lowest state, which needn't be the real atom's.", "search": "The learned potentials PET-MAD-S v1.6.0 and PET-OMat-S v1.0.0 (with D3) and a third one relaxed 450 random, grown and altered starts, and any that split or came within 4.3 Å of its periodic image was dropped. r²SCAN+rVV10 at 450 eV on a 1×1 k-mesh shifted off Γ began to relax 17 of their low structures, and went on with 9, of which 5 had the full settings. A potential also chose some of the relaxations' steps, but every structure here ends on DFT's own forces (at most 0.06 eV/Å, or 0.08 in the other relaxed methods).", "definitions": "A cluster is heaped if an atom sits on top of others, or stands over 1.2 Å above one and clearly further from the slab, so an upright one counts. Any other is called flat, and can be tilted, puckered or even three-dimensional. Either may be a saddle. One under which a bond of the slab has parted counts apart, as reacted. Reactions, alloying and defects weren't searched for. But for their difference, the energies are of the lower of flat and heaped, and a positive binding is a gain.", "known_errors": "This method missed our own marks against measurements. In r²SCAN+rVV10, dimers' binding on metals had a median error of 47% (0.09 eV; always guessing the measured median gives 34%), too strong in 6 of 14, with the right sign in 10 of 11 changes over 0.1 eV. Lone atoms' binding, nearly all on metals, had a median error of 26% (0.53 eV; always guessing the measured median gives 15%), too strong in 21 of 26, with the right sign in 48 of 62 changes over 0.1 eV. Whether the flat cluster of six is the lower gave the observed wetting in 50 of 59 pairs, and wrongly said 'wets' in 9 and 'does not wet' in 0, while guessing that metals alone are wetted gets 50. No nitride, silica or passivated face was among these. A search of twice the effort from another seed, on 25 random pairs of this sort, ended over 0.1 eV lower for 8 of 129 structures and as much higher for 1 (by at most 1.2 eV, or 11% of that one's binding against free atoms). It found 6 forms that the first hadn't, and missed 3. With a denser mesh (and a metal one layer thicker) or a wider sheet, the binding per atom of 12 clusters of four against free atoms moved by at most 0.09 eV (2%). Heaped less flat moved by at most 0.11 eV (10% of its mean size), but for one case whose new search missed the lowest heap, by 2.0 eV.", "doubts": ["Some of these results are doubtful; see the notes after them."], "note": "Its flat form's atoms differ in height by 1.2 Å, so that form isn't a level layer.", "energies_eV": {"heaped less flat, for the whole cluster (positive if flat is lower)": {"r²SCAN+rVV10": -0.52, "PBEsol": 0.04, "rev-vdW-DF2": -0.4, "HSE06+D3(BJ)": -1.13}, "binding per atom, against lone adatoms": {"r²SCAN+rVV10": 0.9, "PBEsol": 0.85, "rev-vdW-DF2": 0.89, "HSE06+D3(BJ)": 0.76}, "binding of the last atom, against a lone adatom": {"r²SCAN+rVV10": 1.79, "PBEsol": 1.76, "rev-vdW-DF2": 1.76}, "energy per atom over the bulk metal": {"r²SCAN+rVV10": 2.47, "PBEsol": 2.66, "rev-vdW-DF2": 2.44}, "binding per atom, against free atoms": {"r²SCAN+rVV10": 2.43, "PBEsol": 3.16, "rev-vdW-DF2": 2.73, "HSE06+D3(BJ)": 1.67}, "binding against two clusters, of 2 and 2 atoms": {"r²SCAN+rVV10": 2.12, "PBEsol": 2.51, "rev-vdW-DF2": 2.39, "HSE06+D3(BJ)": 1.12}}, "agreement_on_the_sign": {"heaped less flat, for the whole cluster (positive if flat is lower)": "too close to tell, as a value is within 0.05 eV of zero", "binding per atom, against lone adatoms": "all 4 methods agree"}, "reacted_over_the_lowest_intact_in_r²SCAN+rVV10_eV": -0.88, "structures_in_r²SCAN+rVV10": {"surface_cell_ang": [[12.86, 0.0], [-2.05, 12.69]], "flat": {"shape": "three-dimensional", "raised_atoms": 0, "distances_between_neighbours_ang": [2.15, 2.17, 2.18, 2.22, 2.6, 2.98], "each_atom's_nearest_in_the_slab_ang": ["N 1.94, Si 2.19", "O 2.07", "N 2.02", "N 1.97"], "heights_over_the_clean_slab's_highest_atom_but_H_ang": [0.88, -0.36, 0.89, 0.34], "largest_move_of_a_slab_atom_but_H_ang": 1.39, "bader_charge_e": 0.24, "atoms'_Hirshfeld_moments_muB": [1.1, 1.7, 1.7, 1.7], "moment_of_the_cell_muB": 6.0, "highest_filled_and_lowest_empty_level_on_the_mesh_from_the_vacuum_eV": [-2.66, -1.88], "binding_within_the_cluster_lifted_off_and_frozen_eV": 7.14, "binding_of_that_frozen_cluster_to_the_slab_eV": 2.06, "distance_to_its_periodic_image_ang": 10.8, "atoms_from_its_middle_ang": ["Co 1.12 -0.70 0.44", "Co 0.77 1.11 -0.80", "Co -0.97 0.85 0.45", "Co -0.92 -1.25 -0.10"], "nearest_slab_atoms_ang": ["N 2.59 -1.85 -0.12", "N -2.46 -2.30 -0.75", "N -2.50 2.00 -0.19", "O 0.72 0.07 -2.59", "Si 1.84 -0.98 -1.61", "H -3.25 -1.67 -0.58", "H -2.60 -3.13 -0.19", "H 2.50 -2.85 -0.06", "H -2.60 2.88 0.30", "H 3.55 -1.59 0.04", "H -3.43 1.57 -0.19", "O -0.65 3.21 -1.84", "Si -1.99 2.30 -1.86", "O 3.21 -0.11 -1.94", "Si -2.22 -2.69 -2.45", "O -1.41 -1.53 -3.20", "Si -0.70 -0.07 -3.34", "O 1.73 3.39 -2.88", "O -1.81 1.00 -2.79"]}, "heaped": {"shape": "three-dimensional", "raised_atoms": 1, "distances_between_neighbours_ang": [2.2, 2.2, 2.22, 2.22, 2.5, 2.7], "each_atom's_nearest_in_the_slab_ang": ["H 2.80", "N 2.02", "N 2.08", "H 3.08"], "heights_over_the_clean_slab's_highest_atom_but_H_ang": [1.93, 0.82, 0.82, 2.15], "largest_move_of_a_slab_atom_but_H_ang": 0.25, "bader_charge_e": -0.04, "atoms'_Hirshfeld_moments_muB": [2.2, 1.7, 1.8, 2.2], "moment_of_the_cell_muB": 8.0, "highest_filled_and_lowest_empty_level_on_the_mesh_from_the_vacuum_eV": [-3.11, -2.02], "binding_within_the_cluster_lifted_off_and_frozen_eV": 7.14, "binding_of_that_frozen_cluster_to_the_slab_eV": 2.57, "distance_to_its_periodic_image_ang": 10.3, "atoms_from_its_middle_ang": ["Co 0.65 -1.23 0.50", "Co 1.09 0.63 -0.61", "Co -1.12 -0.54 -0.61", "Co -0.62 1.14 0.72"], "nearest_slab_atoms_ang": ["N 2.53 1.38 -1.80", "N -2.83 -1.44 -1.38", "O -1.46 0.13 -2.97", "H 2.40 2.40 -1.77", "H 3.43 1.19 -1.36", "H -3.64 -1.17 -0.83", "H -2.76 -2.46 -1.35", "H 0.38 -3.77 -0.67", "Si -2.78 -0.81 -3.00", "H -1.02 3.63 -1.04", "Si 2.49 0.72 -3.43", "O 1.00 0.34 -3.90"]}, "reacted": {"shape": "planar", "distances_between_neighbours_ang": [2.25, 2.31, 2.32, 2.35, 2.36], "each_atom's_nearest_in_the_slab_ang": ["N 2.08, Si 2.35", "N 1.99, N 2.11", "N 2.16", "N 1.96"], "heights_over_the_clean_slab's_highest_atom_but_H_ang": [-0.26, 0.24, 0.63, 0.89], "slab_bonds_parted": {"N–Si": 1}, "largest_move_of_a_slab_atom_but_H_ang": 2.49, "bader_charge_e": 0.86, "atoms'_Hirshfeld_moments_muB": [1.7, 1.9, 2.1, 2.1], "moment_of_the_cell_muB": 8.0, "highest_filled_and_lowest_empty_level_on_the_mesh_from_the_vacuum_eV": [-2.71, -1.59], "distance_to_its_periodic_image_ang": 9.4, "atoms_from_its_middle_ang": ["Co 0.35 0.86 -0.63", "Co 1.84 -0.86 -0.14", "Co -1.81 0.92 0.26", "Co -0.38 -0.93 0.51"], "nearest_slab_atoms_ang": ["N 0.95 -2.32 0.88", "N 0.59 2.92 -0.40", "N 3.86 -0.34 -0.46", "N -3.21 2.33 -0.60", "Si 0.48 -0.90 -2.18", "H -0.17 3.16 0.22", "H 4.30 -1.27 -0.47", "H 1.46 3.03 0.12", "H 4.14 0.14 0.39", "H 0.82 -3.20 0.39", "H 1.20 -2.53 1.84", "H -4.11 2.21 -0.13", "H -2.90 3.27 -0.39", "O 1.35 -2.34 -2.41", "O -2.43 0.75 -2.69", "O 0.79 2.63 -3.11", "O 1.03 -0.03 -3.53", "Si 0.63 3.73 -1.95", "O 2.97 1.45 -2.34", "Si -3.34 2.00 -2.33", "Si 1.77 1.38 -3.45", "Si 4.21 0.51 -1.95", "O -1.01 -1.46 -2.72", "H 3.65 -3.71 -0.09"]}}, "states_in_HSE06+D3(BJ)": {"flat": {"moment_of_the_cell_muB": 8.0, "highest_filled_and_lowest_empty_level_on_the_mesh_from_the_vacuum_eV": [-2.69, -1.54]}, "heaped": {"moment_of_the_cell_muB": 8.0, "highest_filled_and_lowest_empty_level_on_the_mesh_from_the_vacuum_eV": [-3.3, -1.64]}, "clean slab": {"band_edges_from_the_vacuum_on_a_2x2_mesh_through_Gamma_eV": [-6.7, -0.61]}, "D3's_part_of_heaped_less_flat_which_can_jump_with_coordination_eV": 0.23}, "lone_adatom": {"binding_against_the_free_atom_eV": {"r²SCAN+rVV10": 1.52, "PBEsol": 2.31, "rev-vdW-DF2": 1.84, "HSE06+D3(BJ)": 0.91}, "in_r²SCAN+rVV10": {"each_atom's_nearest_in_the_slab_ang": ["N 1.92, N 1.93"], "heights_over_the_clean_slab's_highest_atom_but_H_ang": [0.07], "largest_move_of_a_slab_atom_but_H_ang": 0.41, "bader_charge_e": 0.11, "atoms'_Hirshfeld_moments_muB": [1.2], "moment_of_the_cell_muB": 1.0, "highest_filled_and_lowest_empty_level_on_the_mesh_from_the_vacuum_eV": [-2.47, -0.98]}}, "free_atom's_unpaired_electrons": {"r²SCAN+rVV10": 3.0, "PBEsol": 3.0, "rev-vdW-DF2": 3.0, "HSE06+D3(BJ)": 3.0}, "bulk_metal_cohesive_energy_eV": {"r²SCAN+rVV10": 4.89, "PBEsol": 5.82, "rev-vdW-DF2": 5.17}, "fcc_Co_over_the_hcp_that_is_the_reference_eV": {"r²SCAN+rVV10": -0.04, "PBEsol": 0.02, "rev-vdW-DF2": 0.02}, "clean_slab_in_r²SCAN+rVV10": {"band_edges_from_the_vacuum_on_a_2x2_mesh_through_Gamma_eV": [-5.94, -0.5]}, "other_runs": "Those of the lone adatom, the clean slab and the other references are in this pair's record of two atoms, and each smaller cluster's in its own.", "notes_on_the_results": {"doubts": ["Under the flat cluster of 3, a slab atom over 4.5 Å away moved by 1.1 Å, so its energy may include a change of the surface itself.", "Under the flat cluster, a slab atom over 4.5 Å away moved by 0.5 Å, so its energy may include a change of the surface itself.", "Under the heaped cluster, a slab atom over 4.5 Å away moved by 1.5 Å, so its energy may include a change of the surface itself.", "With 2 and 4 Co a reacted structure lies lower in r²SCAN+rVV10, so the intact ones that the energies use are only metastable."]}, "run_times": ["relaxations with a learned potential, and not DFT, 4 runs (124 atoms): 1 to 17 s each on one shared H100.", "search for a cluster's structures on the learned potential PET-MAD-S v1.6.0 (124 atoms): 1,514 s on 8 vCPUs (AMD EPYC).", "search for a cluster's structures on the learned potential PET-OMat-S v1.0.0 (124 atoms): 1,129 s on 8 vCPUs (AMD EPYC).", "r²SCAN+rVV10 points of a first look at a cluster (first steps chosen on PET-MAD-S v1.6.0, corrected to them), in the DFT code, 4 runs (124 atoms): 221 to 413 s each on 8 vCPUs (AMD EPYC, AMD EPYC 9755).", "r²SCAN+rVV10 points of a first look at a cluster (first steps chosen on PET-OMat-S v1.0.0, corrected to them), in the DFT code, 7 runs (124 atoms): 365 to 546 s each on 8 vCPUs (AMD EPYC, AMD EPYC 9755, Intel Xeon).", "r²SCAN+rVV10 points of a first look at a cluster, in the DFT code, 6 runs (124 atoms): 275 to 467 s each on 8 vCPUs (AMD EPYC, AMD EPYC 9755, Intel Xeon).", "r²SCAN+rVV10 points that relax a cluster (first steps chosen on PET-MAD-S v1.6.0, corrected to them), in the DFT code, 3 runs (124 atoms): 190 to 3,005 s each on 8 vCPUs (AMD EPYC, Intel Xeon).", "r²SCAN+rVV10 points that relax a cluster (first steps chosen on PET-OMat-S v1.0.0, corrected to them), in the DFT code, 2 runs (124 atoms): 635 to 2,427 s each on 8 vCPUs (AMD EPYC, Intel Xeon).", "r²SCAN+rVV10 points that relax a cluster, in the DFT code, 4 runs (124 atoms): 226 to 515 s each on 8 vCPUs (AMD EPYC, Intel Xeon).", "r²SCAN+rVV10 points that relax a cluster, with the search for lower states (first steps chosen on PET-MAD-S v1.6.0, corrected to them), in the DFT code, 2 runs (124 atoms): 1,369 to 4,678 s each on 16 vCPUs (Intel Xeon).", "r²SCAN+rVV10 points that relax a cluster, with the search for lower states (first steps chosen on PET-OMat-S v1.0.0, corrected to them), in the DFT code (124 atoms): 3,090 s on 16 vCPUs (Intel Xeon).", "r²SCAN+rVV10 points that relax a cluster, with the search for lower states, in the DFT code, 2 runs (124 atoms): 1,015 to 2,018 s each on 16 vCPUs (AMD EPYC, Intel Xeon).", "PBEsol points that relax a cluster, with the search for lower states (first steps chosen on PET-MAD-S v1.6.0, corrected to them), in the DFT code (124 atoms): 384 s on 16 vCPUs (Intel Xeon).", "rev-vdW-DF2 points that relax a cluster, with the search for lower states (first steps chosen on PET-MAD-S v1.6.0, corrected to them), in the DFT code (124 atoms): 1,051 s on 16 vCPUs (Intel Xeon).", "HSE06+D3(BJ) single point of a cluster on its slab, with the search for lower states, in the DFT code, 2 runs (124 atoms): 403 to 422 s each on one H100.", "r²SCAN+rVV10 single points of a cluster lifted off its slab, with the search for lower states, in the DFT code, 2 runs (4 atoms): 539 to 1,135 s each on 8 vCPUs (AMD EPYC 9755, Intel Xeon).", "PBEsol points that relax a cluster, with the search for lower states, in the DFT code (124 atoms): 581 s on 16 vCPUs (AMD EPYC).", "rev-vdW-DF2 points that relax a cluster, with the search for lower states, in the DFT code (124 atoms): 314 s on 16 vCPUs (AMD EPYC)."]}